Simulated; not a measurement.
{"series": "Local modes of Be_Si in silicon, by charge", "what_changes": "the charge", "about": "These values are gathered from the members' own records, and the series may have further members that aren't given here. A pair of members is compared in the methods that have both. The methods disagree on it if two put it in opposite orders, each by more than any stated margin, and it's otherwise too close to tell if one is within that margin. Signs are counted likewise. A percentage is null where the mean size is within the margin. Agreement between methods doesn't show that they're right.", "quantities": [{"quantity": "the harmonic wavenumber of the highest local vibrational mode of the defect's light atoms and their neighbours, in cm⁻¹", "methods_and_checks": ["Plane-wave PAW DFT in VASP, by finite displacements, in cells of 64 to 224 sites. Each method relaxes the defect itself, on one fixed lattice. A mode counts as local only outside the host's phonon bands, so a defect with none may still vibrate faster than one whose mode lies in a gap between them. Another method's value is for the mode that is highest in r²SCAN, though it may not be that method's own highest. It's r²SCAN's value times their ratio, which may be from a smaller cell or fewer k-points. A small v is a vacancy. For modes of heavier atoms, r²SCAN passed a check against 45 measured lines in semiconductors, with none in an oxide. It found no mode for one. Its harmonic values of the rest were 2.0% off on average and 9% at worst, and its changes between defects in one host were 8% off, with the right sign in 269 of the 270 that were over 3%. HSE06 was about 2% off, and PBEsol and RPBE 3 to 4% too low."], "members": [{"member": "-2", "note": "In r²SCAN it lies 13% above the host's phonon bands. The light atom with the largest share is Be (78%), which is nearest to Si at 2.21 Å and Si at 2.21 Å.", "r²SCAN": 589.0, "HSE06": 597.0, "PBEsol": 596.0, "RPBE": 600.0}, {"member": "-1", "note": "In r²SCAN it lies 14% above the host's phonon bands. The light atom with the largest share is Be (78%), which is nearest to Si at 2.20 Å and Si at 2.22 Å. A small gap between its levels may soften it.", "r²SCAN": 589.0, "HSE06": 600.0, "PBEsol": 593.0, "RPBE": 600.0}], "agreement": {"margin": 10.0, "all methods": {"on_each_member's_sign": {"agree": 2, "disagree": 0}, "on_each_pair's_order": {"agree": 0, "disagree": 0, "too_close_to_tell": 1}}, "HSE06 against r²SCAN": {"on_each_member's_sign": {"agree": 2, "disagree": 0}, "on_each_pair's_order": {"agree": 0, "disagree": 0, "too_close_to_tell": 1}, "mean_difference": 9.5, "mean_absolute_difference_as_percent_of_the_mean_size": 1.6, "mean_absolute_difference_in_changes_between_members_as_percent_of_their_mean_size": null}, "PBEsol against r²SCAN": {"on_each_member's_sign": {"agree": 2, "disagree": 0}, "on_each_pair's_order": {"agree": 0, "disagree": 0, "too_close_to_tell": 1}, "mean_difference": 5.5, "mean_absolute_difference_as_percent_of_the_mean_size": 0.9, "mean_absolute_difference_in_changes_between_members_as_percent_of_their_mean_size": null}, "RPBE against r²SCAN": {"on_each_member's_sign": {"agree": 2, "disagree": 0}, "on_each_pair's_order": {"agree": 0, "disagree": 0, "too_close_to_tell": 1}, "mean_difference": 11.0, "mean_absolute_difference_as_percent_of_the_mean_size": 1.9, "mean_absolute_difference_in_changes_between_members_as_percent_of_their_mean_size": null}}}]}